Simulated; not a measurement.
{"series": "Wet etching by water, helped by F⁻, with 3 further water molecules: Si–SiH₃, with H or OH on the centre", "what_changes": "the number of OH groups on the centre", "about": "These values are gathered from the members' own records, and the series may have further members that aren't given here. A pair of members is compared in the methods that have both. The methods disagree on it if two put it in opposite orders, each by more than any stated margin, and it's otherwise too close to tell if one is within that margin. Signs are counted likewise. A percentage is null where the mean size is within the margin. Agreement between methods doesn't show that they're right.", "quantities": [{"quantity": "the free-energy barrier at 25 °C, in kJ/mol, as the largest rise from the separate reactants, their complex or an intermediate", "methods_and_checks": ["Each cluster is a free molecule, whose name gives the bond that breaks after a dash, or as atoms 1 and 2 of its SMILES, and one step's rate isn't a film's etch rate. The functionals' values are def2-TZVPD single points by PySCF 2.15.1, in SMD water unless another continuum is named, on B3LYP-D4's structures, which a learned potential proposed, and with B3LYP-D4's vibrations. Any CCSD(T) is Psi4 1.11's DLPNO, with MP2's correction to the basis limit and ωB97M-V's solvation. The separate reactants are the cluster alone, and the etchant with its waters, each at 1 mol/L but for water, which is pure. Every method's barrier is along the path whose top is the lowest found by ωB97M-V, though it may start from a minimum beside that path, and every method's highest free energy is on that same path, which needn't be the lowest by the other methods. These calculations missed their check against measurements. ωB97M-V's barriers are 13 kJ/mol (17%) off on average for molecules in water, and order 49 of 53 clearly different pairs rightly, but its differences are about as far off as the measured ones are large. Against films' etch rates it's 27 kJ/mol (30%) off for Si, Ge and their compounds, and 44 (54%) too low for metals' oxides. It orders only 24 of 35 clear pairs of films rightly, and wrongly makes nitride faster than silica in dilute HF, and Ge slower than Si in H₂O₂.", "Water's own path also runs in such a bath, so a barrier above water's doesn't mean that this etchant slows the step."], "members": [{"member": "SiH₃–SiH₃", "note": "Direct. Its record lists a doubt.", "ωB97M-V": 119.7, "PBE0-D3(BJ)": 125.9, "r²SCAN-D4": 125.2, "LC-ωPBE-D3(BJ)": 141.7, "CCSD(T)": 128.0, "ωB97M-V in C-PCM": 110.7}, {"member": "Si(OH)₃–SiH₃", "note": "Associative.", "ωB97M-V": 89.3, "PBE0-D3(BJ)": 87.7, "r²SCAN-D4": 83.8, "LC-ωPBE-D3(BJ)": 108.6, "CCSD(T)": 100.6, "ωB97M-V in C-PCM": 73.4}], "agreement": {"margin": 4.0, "all methods": {"on_each_member's_sign": {"agree": 2, "disagree": 0}, "on_each_pair's_order": {"agree": 1, "disagree": 0}}, "PBE0-D3(BJ) against ωB97M-V": {"on_each_member's_sign": {"agree": 2, "disagree": 0}, "on_each_pair's_order": {"agree": 1, "disagree": 0}, "mean_difference": 2.3, "mean_absolute_difference_as_percent_of_the_mean_size": 3.7, "mean_absolute_difference_in_changes_between_members_as_percent_of_their_mean_size": 25.7}, "r²SCAN-D4 against ωB97M-V": {"on_each_member's_sign": {"agree": 2, "disagree": 0}, "on_each_pair's_order": {"agree": 1, "disagree": 0}, "mean_difference": 0.0, "mean_absolute_difference_as_percent_of_the_mean_size": 5.3, "mean_absolute_difference_in_changes_between_members_as_percent_of_their_mean_size": 36.2}, "LC-ωPBE-D3(BJ) against ωB97M-V": {"on_each_member's_sign": {"agree": 2, "disagree": 0}, "on_each_pair's_order": {"agree": 1, "disagree": 0}, "mean_difference": 20.6, "mean_absolute_difference_as_percent_of_the_mean_size": 19.8, "mean_absolute_difference_in_changes_between_members_as_percent_of_their_mean_size": 8.9}, "CCSD(T) against ωB97M-V": {"on_each_member's_sign": {"agree": 2, "disagree": 0}, "on_each_pair's_order": {"agree": 1, "disagree": 0}, "mean_difference": 9.8, "mean_absolute_difference_as_percent_of_the_mean_size": 9.4, "mean_absolute_difference_in_changes_between_members_as_percent_of_their_mean_size": 9.9}, "ωB97M-V in C-PCM against ωB97M-V": {"on_each_member's_sign": {"agree": 2, "disagree": 0}, "on_each_pair's_order": {"agree": 1, "disagree": 0}, "mean_difference": -12.4, "mean_absolute_difference_as_percent_of_the_mean_size": 11.9, "mean_absolute_difference_in_changes_between_members_as_percent_of_their_mean_size": 22.7}}}, {"quantity": "the path's highest free energy above the separate reactants at 25 °C, in kJ/mol", "methods_and_checks": ["Each cluster is a free molecule, whose name gives the bond that breaks after a dash, or as atoms 1 and 2 of its SMILES, and one step's rate isn't a film's etch rate. The functionals' values are def2-TZVPD single points by PySCF 2.15.1, in SMD water unless another continuum is named, on B3LYP-D4's structures, which a learned potential proposed, and with B3LYP-D4's vibrations. Any CCSD(T) is Psi4 1.11's DLPNO, with MP2's correction to the basis limit and ωB97M-V's solvation. The separate reactants are the cluster alone, and the etchant with its waters, each at 1 mol/L but for water, which is pure. Every method's barrier is along the path whose top is the lowest found by ωB97M-V, though it may start from a minimum beside that path, and every method's highest free energy is on that same path, which needn't be the lowest by the other methods. These calculations missed their check against measurements. ωB97M-V's barriers are 13 kJ/mol (17%) off on average for molecules in water, and order 49 of 53 clearly different pairs rightly, but its differences are about as far off as the measured ones are large. Against films' etch rates it's 27 kJ/mol (30%) off for Si, Ge and their compounds, and 44 (54%) too low for metals' oxides. It orders only 24 of 35 clear pairs of films rightly, and wrongly makes nitride faster than silica in dilute HF, and Ge slower than Si in H₂O₂.", "Water's own path also runs in such a bath, so a barrier above water's doesn't mean that this etchant slows the step."], "members": [{"member": "SiH₃–SiH₃", "ωB97M-V": 119.7, "PBE0-D3(BJ)": 125.9, "r²SCAN-D4": 125.2, "LC-ωPBE-D3(BJ)": 141.7, "CCSD(T)": 128.0, "ωB97M-V in C-PCM": 110.7}, {"member": "Si(OH)₃–SiH₃", "ωB97M-V": 89.3, "PBE0-D3(BJ)": 87.7, "r²SCAN-D4": 83.8, "LC-ωPBE-D3(BJ)": 108.6, "CCSD(T)": 100.6, "ωB97M-V in C-PCM": 73.4}], "agreement": {"margin": 4.0, "all methods": {"on_each_member's_sign": {"agree": 2, "disagree": 0}, "on_each_pair's_order": {"agree": 1, "disagree": 0}}, "PBE0-D3(BJ) against ωB97M-V": {"on_each_member's_sign": {"agree": 2, "disagree": 0}, "on_each_pair's_order": {"agree": 1, "disagree": 0}, "mean_difference": 2.3, "mean_absolute_difference_as_percent_of_the_mean_size": 3.7, "mean_absolute_difference_in_changes_between_members_as_percent_of_their_mean_size": 25.7}, "r²SCAN-D4 against ωB97M-V": {"on_each_member's_sign": {"agree": 2, "disagree": 0}, "on_each_pair's_order": {"agree": 1, "disagree": 0}, "mean_difference": 0.0, "mean_absolute_difference_as_percent_of_the_mean_size": 5.3, "mean_absolute_difference_in_changes_between_members_as_percent_of_their_mean_size": 36.2}, "LC-ωPBE-D3(BJ) against ωB97M-V": {"on_each_member's_sign": {"agree": 2, "disagree": 0}, "on_each_pair's_order": {"agree": 1, "disagree": 0}, "mean_difference": 20.6, "mean_absolute_difference_as_percent_of_the_mean_size": 19.8, "mean_absolute_difference_in_changes_between_members_as_percent_of_their_mean_size": 8.9}, "CCSD(T) against ωB97M-V": {"on_each_member's_sign": {"agree": 2, "disagree": 0}, "on_each_pair's_order": {"agree": 1, "disagree": 0}, "mean_difference": 9.8, "mean_absolute_difference_as_percent_of_the_mean_size": 9.4, "mean_absolute_difference_in_changes_between_members_as_percent_of_their_mean_size": 9.9}, "ωB97M-V in C-PCM against ωB97M-V": {"on_each_member's_sign": {"agree": 2, "disagree": 0}, "on_each_pair's_order": {"agree": 1, "disagree": 0}, "mean_difference": -12.4, "mean_absolute_difference_as_percent_of_the_mean_size": 11.9, "mean_absolute_difference_in_changes_between_members_as_percent_of_their_mean_size": 22.7}}}]}